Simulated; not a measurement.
{"formula": "LaOF", "space_group": "P4/nmm", "property": "phonon spectrum", "method": {"name": "harmonic phonons by finite displacements in r²SCAN", "program": "The DFT code for the forces and phonopy 4.13 for the interpolation, with our own scripts for the force constants and sums", "known_error": "In our tests of r²SCAN on insulators without moments, the highest optical frequency at Γ, without any longitudinal shift, was typically 1.3% from the measured one (91 crystals) and the entropy at 298 K 1.2% (62), with nine in ten within about 6 and 4%, but one soft polar mode was 30% too low."}, "notes": ["The force constants are from frozen waves at 15 distinct wavevectors, on a superlattice that is at least 20 Å across.", "The LO–TO splitting is from Born charges and ε∞ found by perturbation theory with r²SCAN.", "The optical frequencies at Γ are without the shift of the longitudinal modes.", "The sums over the modes are given whether or not the crystal survives to each temperature, and leave out anharmonicity and thermal expansion.", "An instability between the calculated wavevectors could be missed, as could a weak one to a uniform strain.", "The Debye temperature is that of a Debye spectrum with the same mean frequency, and can lie far from the usual one, which rests on the sound waves.", "The dispersion's lines are in the reciprocal axes of the conventional cell, and run from Γ up to the wave that doubles the primitive cell. A point with * is interpolated, which is least sure for the lowest branches, and can make a real mode imaginary. At ζ = 0 the longitudinal modes have their shift for that direction.", "The remaining notes are on the crystal's structure and ground state.", "The gap in r²SCAN is typically 20 to 30% too narrow, by our tests."], "structure": {"origin_choice": 2, "cell": {"a": 4.077, "c": 5.826}, "sites": [["La", "2c", 0.25, 0.25, 0.2156], ["O", "2a", 0.75, 0.25, 0], ["F", "2b", 0.75, 0.25, 0.5]], "relaxed_in": "r²SCAN", "starting_structure": "a guess, made by putting other elements into another crystal's structure, and relaxing or resizing it with learned potentials"}, "values": {"has_imaginary_modes": false, "highest_frequency_cm-1": 545, "optical_frequencies_at_gamma_cm-1": [124, 124, 160, 160, 164, 223, 224, 260, 260, 285, 285, 350, 430, 430, 490], "highest_longitudinal_frequency_at_gamma_cm-1": 544, "frequencies_at_zone_boundary_cm-1": {"Z": [58, 58, 101, 101, 128, 162, 162, 180, 247, 248, 248, 296, 296, 312, 384, 430, 430, 544], "R": [96, 96, 101, 101, 184, 184, 213, 213, 231, 231, 265, 265, 361, 361, 366, 366, 485, 485], "X": [102, 102, 116, 116, 178, 178, 208, 208, 215, 215, 232, 232, 365, 365, 371, 371, 498, 498], "M": [116, 116, 124, 124, 135, 135, 213, 213, 227, 227, 258, 258, 274, 274, 333, 333, 541, 541], "A": [133, 133, 137, 137, 152, 152, 198, 198, 254, 254, 256, 256, 284, 284, 310, 310, 537, 537]}, "dispersion_cm-1": {"(ζ, 0, 0)": {"ζ = 0": [0, 0, 0, 124, 124, 160, 164, 182, 223, 224, 260, 260, 285, 350, 430, 430, 490, 531], "ζ = 1/8*": [30, 36, 56, 123, 134, 165, 165, 186, 218, 223, 257, 260, 292, 351, 423, 425, 491, 528], "ζ = 1/4": [56, 66, 104, 119, 158, 173, 178, 192, 208, 219, 248, 257, 310, 351, 410, 412, 489, 520], "ζ = 3/8*": [86, 87, 112, 129, 175, 176, 196, 201, 212, 214, 233, 250, 336, 356, 390, 391, 491, 509], "ζ = 1/2": [102, 102, 116, 116, 178, 178, 208, 208, 215, 215, 232, 232, 365, 365, 371, 371, 498, 498]}, "(ζ, ζ, 0)": {"ζ = 0": [0, 0, 0, 124, 124, 160, 164, 182, 223, 224, 260, 260, 285, 350, 430, 430, 490, 531], "ζ = 1/8*": [37, 41, 85, 124, 142, 155, 173, 200, 213, 222, 248, 266, 280, 350, 412, 424, 494, 533], "ζ = 1/4": [75, 77, 128, 144, 149, 178, 190, 190, 213, 218, 241, 267, 272, 346, 360, 397, 509, 535], "ζ = 3/8*": [106, 106, 131, 131, 147, 160, 206, 211, 212, 215, 260, 267, 274, 294, 338, 355, 531, 539], "ζ = 1/2": [116, 116, 124, 124, 135, 135, 213, 213, 227, 227, 258, 258, 274, 274, 333, 333, 541, 541]}, "(0, 0, ζ)": {"ζ = 0": [0, 0, 0, 124, 124, 160, 160, 164, 223, 260, 260, 285, 285, 350, 381, 430, 430, 544], "ζ = 1/8*": [16, 16, 38, 122, 122, 160, 160, 175, 220, 260, 260, 286, 286, 346, 381, 430, 430, 545], "ζ = 1/4*": [33, 33, 75, 115, 115, 160, 160, 203, 210, 257, 257, 289, 289, 335, 381, 430, 430, 545], "ζ = 3/8*": [49, 49, 107, 107, 109, 161, 161, 193, 232, 252, 252, 294, 294, 320, 383, 430, 430, 545], "ζ = 1/2": [58, 58, 101, 101, 128, 162, 162, 180, 247, 248, 248, 296, 296, 312, 384, 430, 430, 544]}}, "density_of_states": {"bin_width_cm-1": 40, "percent_of_modes": [0, 3, 12, 12, 14, 13, 15, 5, 8, 5, 3, 1, 5, 5]}, "mean_frequency_cm-1": 251, "mean_frequency_by_element_cm-1": {"La": 146, "O": 377, "F": 230}, "debye_temperature_of_the_mean_frequency_K": 481, "widest_gap_cm-1": 0, "zero_point_energy_meV_per_atom": 46.7, "vibrational_free_energy_meV_per_atom": {"50 K": 46, "100 K": 44, "200 K": 32, "298 K": 10, "600 K": -97, "1000 K": -297}, "vibrational_entropy_J_per_K_mol_atoms": {"50 K": 1.6, "100 K": 6.7, "200 K": 17.2, "298 K": 25.3, "600 K": 41.5, "1000 K": 53.9}, "isochoric_heat_capacity_J_per_K_mol_atoms": {"50 K": 4.0, "100 K": 11.1, "200 K": 18.8, "298 K": 21.7, "600 K": 24.0, "1000 K": 24.6}, "isochoric_specific_heat_at_298_K_J_per_g_K": 0.374, "mean_on_site_force_constant_N_per_m": {"La": 212, "O": 145, "F": 64}, "rms_displacement_along_one_axis_at_298_K_Å": {"La": 0.068, "O": 0.082, "F": 0.103}, "rms_displacement_along_one_axis_at_0_K_Å": {"La": 0.032, "O": 0.057, "F": 0.065}, "rms_displacement_by_axis_at_298_K_Å": {"La": {"c": 0.066, "perpendicular to c": 0.069}, "O": {"c": 0.087, "perpendicular to c": 0.079}, "F": {"c": 0.093, "perpendicular to c": 0.108}}}, "ground_state": {"method": "r²SCAN", "program": "dft", "energy_above_hull_meV_per_atom": 0, "magnetic_order": "none"}, "notes_on_the_results": {"notes": ["The zone's boundary is listed only where a wave doubles the cell. The softest mode there has 89% of its kinetic energy on La and 11% on O, and moves the atoms mostly perpendicular to c.", "The spectrum has no gap wider than 6 cm⁻¹.", "The remaining notes are on the crystal's structure and ground state.", "The crystal's relaxation began in space group P2_1/c with 12 atoms in the primitive cell, and ended within 0.03 Å of the higher symmetry of space group P4/nmm."]}, "run_times": {"this_property": ["r²SCAN single point, 19 runs: from 8 s (6 atoms, 128 k-points) to 35 s (12 atoms, 64 k-points) on 4 vCPUs (Intel Xeon), summing to 7.2 min.", "r²SCAN single point, 38 runs: from 8 s (24 atoms, 32 k-points) to 52 s (48 atoms, 16 k-points) on 16 vCPUs, summing to 17 min.", "r²SCAN DFPT permittivity and Born charges with their ground state (6 atoms, 96 k-points, further k-points of its own for the field's response): 16 s on 4 vCPUs (Intel Xeon).", "phonopy, phonon spectrum and thermal properties from given force constants (6 atoms): 2 s on 4 vCPUs (AMD EPYC).", "phonopy, phonon density of states from given force constants (6 atoms): 2 s on 4 vCPUs (AMD EPYC).", "phonopy, phonon dispersion from given force constants (6 atoms): 2 s on 4 vCPUs (AMD EPYC).", "Together these used 5.2 vCPU-hours."]}}